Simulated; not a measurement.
{"formula": "La12Ir6In", "space_group": "Im-3", "property": "Bader charges", "method": {"name": "r²SCAN, with Bader's analysis of the density", "program": "our DFT code", "known_error": "In our tests on over 100 crystals, our DFT code's and VASP's mean charges of an element differed by 0.01 e in the median, and by about 0.3 e at most, in perchlorates, where our DFT code's match a calculation with all the electrons."}, "notes": ["A Bader charge is not an oxidation state: in a salt it's usually smaller, and in an alloy it also counts how the atoms share the space.", "Our own script averages the atoms' charges, and gives any maximum of the density on a bond between two like atoms of a non-metal or metalloid to those atoms.", "Electrons between the atoms, as in an electride, count as an atom's unless the density has a maximum there.", "The values leave out spin–orbit coupling."], "structure": {"cell": {"a": 10.447}, "sites": [["La", "24g", 0, 0.187, 0.3115], ["Ir", "12e", 0.131, 0, 0.5], ["In", "2a", 0, 0, 0]], "relaxed_in": "r²SCAN", "starting_structure": "a guess, made by putting other elements into a known structure and scaling its cell"}, "values": {"mean_charges_e": {"La": 1.08, "Ir": -1.75, "In": -1.82}, "mean_basin_volumes_Å3": {"La": 27.9, "Ir": 29.4, "In": 50.5}, "electrons_outside_the_atoms_per_formula_unit": 0.66}, "ground_state": {"method": "r²SCAN", "program": "our DFT code", "energy_above_hull_meV_per_atom": 63, "magnetic_order": "none"}, "notes_on_the_results": {"notes": ["The density has maxima away from the nuclei, whose 0.66 electrons per formula unit belong to no atom."]}, "run_times": {"this_property": ["Our DFT code, r²SCAN single point with Bader charges (19 atoms, 6×6×6 k-mesh): 48 s on 16 vCPUs (Intel Xeon)."]}}